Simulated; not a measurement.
{"series": "Paramagnetic interstitials in diamond, at the charge 0", "what_changes": "what is there (a small v is a vacancy)", "about": "These values are gathered from the members' own records, and the series may have further members that aren't given here. A pair of members is compared in the methods that have both. The methods disagree on it if two put it in opposite orders, each by more than any stated margin, and it's otherwise too close to tell if one is within that margin. Signs are counted likewise. A percentage is null where the mean size is within the margin. Agreement between methods doesn't show that they're right.", "quantities": [{"quantity": "the principal hyperfine coupling of ¹³C, for the shell and along the axis where it's largest in HSE06, in MHz", "methods_and_checks": ["These are calculated by DFT in VASP, in HSE06, a dielectric-dependent PBE0, r²SCAN and PBEsol, all at HSE06's static structure, with no spin–orbit coupling. Even in the hybrids, a small isotropic part can be off by tens of per cent or more for that reason, as each record's tests on radicals show. Each cell has one k-point. For the same spin density a coupling goes as 1/S. Against measured couplings, HSE06's median error in size was 7% for nuclei other than transition-metal guests' own, which passed our check, and 39% for those, which missed it: d³ and d⁵ ions were too small, and the d⁷ and d⁸ ions of Co, Ni and Cu too large."], "members": [{"member": "H_i, S = 1/2", "HSE06": 233.0, "DD-PBE0": 221.0, "r²SCAN": 252.0, "PBEsol": 187.0}, {"member": "N_i, S = 1/2", "HSE06": 258.0, "DD-PBE0": 247.0, "r²SCAN": 313.0, "PBEsol": 210.0}], "agreement": {"margin": 1.0, "all methods": {"on_each_member's_sign": {"agree": 2, "disagree": 0}, "on_each_pair's_order": {"agree": 1, "disagree": 0}}, "DD-PBE0 against HSE06": {"on_each_member's_sign": {"agree": 2, "disagree": 0}, "on_each_pair's_order": {"agree": 1, "disagree": 0}, "mean_difference": -11.5, "mean_absolute_difference_as_percent_of_the_mean_size": 4.7, "mean_absolute_difference_in_changes_between_members_as_percent_of_their_mean_size": 4.0}, "r²SCAN against HSE06": {"on_each_member's_sign": {"agree": 2, "disagree": 0}, "on_each_pair's_order": {"agree": 1, "disagree": 0}, "mean_difference": 37.0, "mean_absolute_difference_as_percent_of_the_mean_size": 15.1, "mean_absolute_difference_in_changes_between_members_as_percent_of_their_mean_size": 144.0}, "PBEsol against HSE06": {"on_each_member's_sign": {"agree": 2, "disagree": 0}, "on_each_pair's_order": {"agree": 1, "disagree": 0}, "mean_difference": -47.0, "mean_absolute_difference_as_percent_of_the_mean_size": 19.1, "mean_absolute_difference_in_changes_between_members_as_percent_of_their_mean_size": 8.0}}}]}